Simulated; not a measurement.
{"formula": "Cs2Sn2Ge2O7", "space_group": "P-3m1", "property": "Bader charges", "method": {"name": "r²SCAN, with Bader's analysis of the density", "program": "our DFT code", "known_error": "In our tests on over 100 crystals, our DFT code's and VASP's mean charges of an element differed by 0.01 e in the median, and by about 0.3 e at most, in perchlorates, where our DFT code's match a calculation with all the electrons."}, "notes": ["Sites are numbered by element in the order of the structure's list, and are given only where an element's atoms differ by 0.05 e or more.", "A Bader charge is not an oxidation state: in a salt it's usually smaller, and in an alloy it also counts how the atoms share the space.", "Our own script averages the atoms' charges, and gives any maximum of the density on a bond between two like atoms of a non-metal or metalloid to those atoms.", "The values leave out spin–orbit coupling.", "The remaining notes are on the crystal's structure and ground state.", "The gap in r²SCAN is typically 20 to 30% too narrow, by our tests."], "structure": {"cell": {"a": 5.809, "c": 8.692}, "sites": [["Cs", "2d", "1/3", "2/3", 0.4029], ["Sn", "2d", "1/3", "2/3", 0.8761], ["Ge", "2c", 0, 0, 0.2014], ["O", "1a", 0, 0, 0], ["O", "6i", 0.1649, 0.8351, 0.7335]], "relaxed_in": "r²SCAN", "starting_structure": "a guess, made by putting other elements into another crystal's structure, and relaxing or resizing it with learned potentials"}, "values": {"mean_charges_e": {"Cs": 0.87, "Sn": 1.34, "Ge": 2.48, "O": -1.34}, "charges_of_unlike_sites_e": {"O1": -1.4, "O2": -1.33}, "mean_basin_volumes_Å3": {"Cs": 32.9, "Sn": 27.1, "Ge": 8.1, "O": 16.6}}, "ground_state": {"method": "r²SCAN", "program": "our DFT code", "energy_above_hull_meV_per_atom": 0, "magnetic_order": "none"}, "run_times": {"this_property": ["Our DFT code, r²SCAN single point with Bader charges (13 atoms, 240 k-points): 25 s on 4 vCPUs (Intel Xeon)."]}}